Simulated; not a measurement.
{"formula": "Tl2GdP2S7", "space_group": "C2/m", "property": "magnetic ground state among collinear orders", "method": {"name": "r²SCAN+rVV10", "program": "dft", "known_error": "On compounds whose moments are Gd's in our tests, it told rightly whether a magnet has a net moment or is an antiferromagnet in 74 of 88, and gave a net moment to 14 of the 68 antiferromagnets. Its competing phases and elements may have used any of our builds. Put on one zero, their energies agreed within 0.13 meV per atom in nine of ten, but about one magnetic run in fifty ended in another state."}, "notes": ["The moments are spins alone, and a site's is that within a sphere whose radius is about 0.4 of its atom's shortest bond.", "The values with spin–orbit coupling rest on a further run, with no atom moved and the spins started along c. All the others leave it out.", "The gap in r²SCAN+rVV10 is typically 20 to 30% too narrow, by our tests."], "caution": "Some of these results are doubtful; see the notes after them.", "structure": {"cell": {"a": 20.607, "b": 6.615, "c": 9.231, "beta": 108.71}, "sites": [["Tl", "4i", 0.0122, 0, 0.2586], ["Tl", "4i", 0.3189, 0, 0.6865], ["Gd", "4i", 0.3413, 0, 0.1615], ["P", "4i", 0.1652, 0, 0.0551], ["P", "4i", 0.4504, 0, 0.5216], ["S", "4i", 0.2199, 0, 0.9042], ["S", "4i", 0.2306, 0, 0.2737], ["S", "4i", 0.4757, 0, 0.7492], ["S", "8j", 0.1003, 0.25, 0.5843], ["S", "8j", 0.1028, 0.247, 0.0166]], "relaxed_in": "r²SCAN+rVV10", "starting_structure": "a guess, made by putting other elements into another crystal's structure, and relaxing or resizing it with learned potentials"}, "values": {"magnetic_order": "ferromagnetic", "kind_of_order_is_decided_in_this_method": false, "net_moment_μB_per_formula_unit": 7.0, "magnetisation_T": 0.27, "site_moments_μB": {"Gd": 6.98}, "with_spin_orbit": {"sizes_of_spin_moments_μB": {"Gd": 6.96}, "net_spin_moment_μB_per_formula_unit": 6.97}, "without_it_on_the_same_k_points": {"sizes_of_spin_moments_μB": {"Gd": 6.98}, "net_spin_moment_μB_per_formula_unit": 7.0}, "list_of_orders": [{"order": "spins opposed in half of the Gd–Gd pairs at 5.18 Å, all at 6.61 Å and all at 8.01 Å", "energy_meV_per_magnetic_atom": -0.2}, {"order": "spins opposed in half of the Gd–Gd pairs at 5.18 Å, all at 6.61 Å and none at 8.01 Å", "energy_meV_per_magnetic_atom": -0.1}, {"order": "spins opposed in all of the Gd–Gd pairs at 5.18 Å, none at 6.61 Å and all at 8.01 Å", "energy_meV_per_magnetic_atom": 0.0}, {"order": "spins opposed in all of the Gd–Gd pairs at 5.18 Å, none at 6.61 Å and none at 8.01 Å", "energy_meV_per_magnetic_atom": 0.0}, {"order": "parallel spins", "energy_meV_per_magnetic_atom": 0}]}, "ground_state": {"method": "r²SCAN+rVV10", "program": "dft", "energy_above_hull_meV_per_atom": 0}, "notes_on_the_results": {"notes": ["By their coarse meshes of k-points, the list's energies can be several meV off.", "The lowest orders that were compared lie within 1 meV per magnetic atom of each other, so in this method the crystal would order only below about 10 K, if at all, unless other pairs of spins couple more strongly.", "The magnetic order is undecided, since the lowest states are too close to rank with confidence. One of them has opposed spins and no net moment, and the values are for another.", "This is the lowest state found from 17 collinear starts. The list's distances and energies, per Gd, are from rougher runs with fewer k-points, on the structure relaxed from parallel spins. The differences below zero are too small for those runs to tell, and the lowest had no final run. In the rougher runs, an opposed order at −0.1 meV per Gd has a gap in r²SCAN+rVV10 that is 0.06 eV wider than parallel spins'. The list leaves out further states, from 0.0 up."]}}